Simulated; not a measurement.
{"formula": "PtIn7GeO8", "space_group": "F-43m", "property": "magnetic ground state among collinear orders", "method": {"name": "r²SCAN", "program": "dft", "known_error": "On oxides and halides that come out as metals without a U in our tests, it told rightly whether a magnet has a net moment or is an antiferromagnet in 25 of 44, and gave moments to 32 of 38 that have no magnetic order. Its competing phases and elements may have used one too. Put on one zero, their energies agreed within 0.13 meV per atom in nine of ten, but about one magnetic run in fifty ended in another state."}, "notes": ["The values leave out spin–orbit coupling."], "values": {"magnetic_order": "none", "kind_of_order_is_decided_in_this_method": true, "net_moment_μB_per_formula_unit": 0.0}, "structure": {"cell": {"a": 10.215}, "sites": [["Pt", "4a", 0, 0, 0], ["In", "4c", 0.25, 0.25, 0.25], ["In", "24f", 0.2543, 0, 0], ["Ge", "4d", 0.75, 0.75, 0.75], ["O", "16e", 0.3772, 0.3772, 0.3772], ["O", "16e", 0.65, 0.65, 0.65]], "relaxed_in": "r²SCAN", "starting_structure": "a guess, made by putting other elements into another crystal's structure, and relaxing or resizing it with learned potentials"}, "ground_state": {"method": "r²SCAN", "program": "dft", "energy_above_hull_meV_per_atom": 27}, "notes_on_the_results": {"notes": ["No lower state came from starting with parallel spins.", "The ground state's Fermi level lies about 1.4 eV above a gap of about 0.7 eV, with 1 electron between them for every 17 atoms."]}}